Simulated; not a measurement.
{"material": "I-42d ZnSiAs₂(110) on I4₁/a SrAu₂O₄(110)", "family": "junctions of semiconductors and insulators", "design": {"substrate": "SrAu2O4", "film": "ZnSiAs2", "fit": 1}, "method": "One abrupt interface between two stoichiometric slabs in vacuum, at 0 K, with the film strained to the substrate. Indices are on the axes of each space group's standard setting. Each crystal was relaxed beforehand in r²SCAN+rVV10 in VASP. The learned potential PET-MAD ranked its faces and endings, and with D3 chose the arrangement, and but for magnetic metals and some other magnets set the film's thinning and inner displacements and each slab's far face, which DFT holds as they are. r²SCAN+rVV10 in our DFT code (PAW, 480 eV, dipole correction) relaxed up to 6 Å on each side of the interface, and the same atoms of each slab alone, for up to three pairs of endings. The values are those of the pair with the highest work of separation less the cost of its two cuts, which is the potential's less what the bare slabs gain in DFT. Band edges are those of the unstrained bulk crystals in HSE06, plus any spin–orbit shift from r²SCAN in VASP, lined up by the atoms' potentials in each slab's middle, and followed to the interface along any field there.", "check_against_measurements": {"summary": "The valence offsets were compared with published measurements on 103 pairs, whatever face was measured, and the conduction offsets on 40, many of them derived from measured gaps. They were 0.91 and 0.93 eV off (root mean square). Half of the valence offsets were within 0.38 eV, but 19 missed by over 1 eV, and the worst by 3.9 eV. Sorted afterwards, those with a face that is said to be made neutral by a partly filled plane, or with a warning of a field, did no better than predicting no change, and those with a gap of over 6 eV were about 1.2 eV off. The work and the dipole are unchecked. About a fifth of the library was added after this comparison: most of its magnets, ordered alloys and semimetals, every crystal of over 24 atoms, and those with Pr, Nd or a noble gas.", "properties": {"valence offset": {"bar": "missed, with a mean error in a change of 0.92 eV, against a bar of 0.35 and 1.76 for predicting no change", "least_change_taken_as_resolved": "0.95 eV"}, "conduction offset": {"bar": "missed, with a mean error in a change of 0.70 eV, against a bar of 0.35 and 1.42 for predicting no change", "least_change_taken_as_resolved": "0.95 eV"}}}, "known_limit": "Our DFT code often warns that a k-mesh, which is shifted off Γ, lacks the crystal's symmetry. For 107 bulk crystals with that warning, the HSE06 gaps were within 0.1 eV of VASP's. Its effect on the slabs is untested.", "warnings": ["Nothing tests how far the two crystals would react in time, or whether this interface could be grown. Other faces, endings or oxygen contents can give very different values."], "caution": "Some of these results are doubtful; see the notes after them.", "substrate": {"formula": "SrAu2O4", "space_group": "I4_1/a", "lattice_lengths_A": [6.176, 6.176, 10.201], "face": "(110)", "cells_in_the_ending": 1, "outer_planes_before_relaxing": "Au, O₂ at 0.7 Å, SrO at 1.2 Å, O at 1.7 Å (the cut goes through a plane of Au₂, and leaves it partly filled, with Au)", "on_the_relaxed_bare_face": "each element's outermost atom lies at a depth of 0.0 Å for Au, 0.1 Å for O and 0.8 Å for Sr", "hse06_gap_eV": 3.13, "r2scan_rvv10_gap_without_spin_orbit_coupling_eV": 1.93, "spin_orbit_coupling_included": true, "bare_ionisation_energy_eV": 6.53, "bare_electron_affinity_eV": 3.4}, "film": {"formula": "ZnSiAs2", "space_group": "I-42d", "lattice_lengths_A": [5.592, 5.592, 10.902], "face": "(110)", "cells_in_the_ending": 1, "outer_planes_before_relaxing": "ZnSiAs₂, ZnSiAs₂ at 2.0 Å", "on_the_relaxed_bare_face": "each element's outermost atom lies at a depth of 0.0 Å for As, 0.8 Å for Zn and 0.8 Å for Si", "note": "The lattice lengths are the unstrained crystal's, and the bare levels the strained film's.", "hse06_gap_eV": 1.69, "r2scan_rvv10_gap_without_spin_orbit_coupling_eV": 1.37, "spin_orbit_coupling_included": true, "bare_ionisation_energy_eV": 5.44, "bare_electron_affinity_eV": 3.74}, "fit": "2 cells of ZnSiAs₂(110) on 2 of SrAu₂O₄(110), with [1-11] along [1-11], in 89.1 Å² and 222 atoms; the film is strained by +4.4% and −1.0% in the plane and −0.8% along its normal", "values": {"valence_offset_eV": 1.6, "conduction_offset_eV": 0.17, "work_of_separation_J_per_m2": 2.06, "shortest_distance_across_A": 1.63, "interface_dipole_eV": 0.51, "alignment": "staggered (type II), with the lower conduction edge in SrAu₂O₄ and the higher valence edge in ZnSiAs₂"}, "standard_errors": {"valence_offset_eV": 0.07, "conduction_offset_eV": 0.07, "interface_dipole_eV": 0.07}, "definitions": {"valence_offset_eV": "The film's valence edge less the substrate's.", "conduction_offset_eV": "The film's conduction edge less the substrate's.", "work_of_separation_J_per_m2": "The energy to part the interface into two relaxed slabs, with the film still strained.", "shortest_distance_across_A": "The shortest distance between an atom of the substrate and one of the film.", "interface_dipole_eV": "How far joining raises the film's levels against the substrate's, from where a common vacuum level puts them.", "standard_errors": "Rough allowances for tied endings, a field in a slab, charge in r²SCAN's bands or a semimetal's gap on the k-mesh. They aren't statistical, and leave out the method's own error."}, "search": ["the learned potential PET-MAD, with D3's dispersion, relaxed 32 placings, and has a work of separation of 2.14 J/m² for this one", "SrAu₂O₄ ends, before relaxing and in one cell of its face, in Au, O₂ at 0.7 Å, SrO at 1.2 Å, O at 1.7 Å (the cut goes through a plane of Au₂, and leaves it partly filled, with Au)", "ZnSiAs₂ ends, before relaxing and in one cell of its face, in ZnSiAs₂, ZnSiAs₂ at 2.0 Å"], "other_endings": [], "bonding": "shortest distance across 1.63 Å (Si–O, the film's atom first); contacts within 1.17 times their covalent radii and 0.7 Å of both atoms' shortest: Si–O 2.2 per nm² at 1.63 Å, As–O 1.1 per nm² at 1.78 Å, Zn–O 1.1 per nm² at 1.86 Å, Si–Au 1.1 per nm² at 2.29 Å, As–Au 2.2 per nm² at 2.38–2.58 Å, Zn–Au 1.1 per nm² at 2.55 Å, As–Sr 1.1 per nm² at 3.03 Å", "structure": {"cell_A": [[6.714, 0.0, 0.0], [-2.069, 13.269, 0.0], [0.0, 0.0, 56.0]], "symbols": "Au O O Sr O O Au Au O O Sr O O Au Au O O Sr O O Au Au O O Sr O O Au Au O O Sr O O Au Au O O Sr O O Au Au O O Sr O O Au Au O O Sr O O Au Au O O Sr O O Au Au O O Sr O O Au Au O O Sr O O Au Au O O Sr O O Au Au O O Sr O O Au Au O O Sr O O Au Au O O Sr O O Au Au O O Sr O O Au Au O O Sr O O Au Au O O Sr O O Au As Zn Si As As Zn Si As As Zn Si As As Zn Si As As Zn Si As As Zn Si As As Zn Si As As Zn Si As As Zn Si As As Zn Si As As Zn Si As As Zn Si As As Zn Si As As Zn Si As As Zn Si As As Zn Si As As Zn Si As As Zn Si As As Zn Si As As Zn Si As As Zn Si As As Zn Si As As Zn Si As As Zn Si As", "substrate_atoms": 126, "positions_from_the_learned_potential_A": [[0.88, 2.78, 6.55], [2.27, 1.51, 6.87], [5.89, 2.56, 7.3], [4.53, 13.19, 7.7], [4.19, 0.12, 7.93], [4.47, 4.5, 8.35], [2.6, 4.98, 8.66], [3.2, 1.68, 8.62], [0.69, 5.54, 9.14], [2.1, 3.19, 9.39], [6.16, 3.36, 9.71], [-0.01, 0.77, 10.06], [4.2, 1.76, 10.36], [5.03, 0.01, 10.86], [1.67, 0.0, 10.82], [4.81, 4.88, 11.38], [2.31, 5.88, 11.63], [2.83, 3.32, 11.88], [0.24, 3.44, 12.22], [1.61, 1.11, 12.51], [-0.26, 1.66, 13.02], [-0.78, 4.98, 13.02], [4.59, 2.21, 13.53], [4.92, 6.51, 13.82], [3.36, 0.0, 14.11], [2.84, 4.08, 14.41], [0.33, 5.08, 14.7], [1.16, 3.32, 15.2], [4.52, 3.32, 15.2], [1.99, 1.56, 15.71], [6.2, 2.55, 16.0], [0.0, -0.0, 16.29], [4.12, 0.12, 16.59], [4.45, 4.43, 16.88], [2.58, 4.98, 17.39], [3.1, 1.66, 17.39], [0.72, 5.52, 17.89], [2.08, 3.2, 18.18], [-0.52, 3.32, 18.48], [0.0, 0.77, 18.77], [4.21, 1.76, 19.06], [5.04, -0.0, 19.57], [0.64, 6.63, 19.57], [4.83, 4.88, 20.08], [2.32, 5.87, 20.37], [2.82, 3.29, 20.61], [0.22, 3.43, 20.95], [1.59, 1.1, 21.26], [6.43, 1.64, 21.71], [-0.77, 5.0, 21.74], [4.53, 2.12, 22.19], [4.91, 6.55, 22.53], [1.25, 13.21, 23.02], [2.78, 4.09, 23.01], [0.34, 5.12, 23.41], [1.14, 3.34, 23.9], [4.49, 3.36, 23.72], [1.95, 1.6, 24.49], [6.14, 2.59, 24.55], [6.64, 0.16, 24.82], [2.07, 13.2, 25.53], [4.31, 4.73, 25.19], [3.32, 1.86, 26.12], [-0.16, 9.42, 6.55], [1.24, 8.14, 6.87], [4.86, 9.2, 7.3], [5.56, 6.56, 7.7], [3.16, 6.75, 7.93], [3.44, 11.14, 8.35], [1.57, 11.62, 8.66], [2.17, 8.32, 8.62], [-0.34, 12.18, 9.14], [1.07, 9.82, 9.39], [5.12, 9.99, 9.71], [-1.04, 7.41, 10.06], [3.17, 8.39, 10.36], [4.0, 6.64, 10.86], [0.64, 6.64, 10.82], [3.78, 11.52, 11.38], [1.27, 12.51, 11.63], [1.79, 9.95, 11.88], [-0.79, 10.07, 12.22], [0.57, 7.74, 12.51], [5.42, 8.29, 13.02], [-1.81, 11.61, 13.02], [3.56, 8.84, 13.53], [3.89, 13.15, 13.82], [2.32, 6.63, 14.11], [1.81, 10.72, 14.41], [-0.7, 11.71, 14.7], [0.13, 9.95, 15.2], [3.48, 9.95, 15.2], [0.96, 8.19, 15.71], [5.16, 9.18, 16.0], [-1.03, 6.63, 16.29], [3.08, 6.75, 16.59], [3.41, 11.06, 16.88], [1.55, 11.61, 17.39], [2.06, 8.29, 17.39], [-0.32, 12.16, 17.89], [1.05, 9.83, 18.18], [-1.55, 9.95, 18.48], [-1.03, 7.4, 18.77], [3.17, 8.39, 19.06], [4.0, 6.63, 19.57], [-0.39, 13.27, 19.57], [3.8, 11.51, 20.08], [1.29, 12.5, 20.37], [1.82, 9.99, 20.69], [-0.76, 10.1, 20.96], [0.58, 7.77, 21.22], [-1.27, 8.34, 21.76], [4.9, 11.6, 21.76], [3.61, 8.95, 22.32], [3.84, 13.13, 22.49], [2.32, 6.64, 22.79], [1.86, 10.69, 23.29], [-0.74, 11.69, 23.49], [0.15, 9.92, 23.95], [3.5, 9.82, 24.13], [1.01, 8.14, 24.22], [5.23, 9.11, 24.75], [-1.03, 6.76, 24.87], [3.32, 7.1, 26.21], [3.33, 10.33, 26.14], [1.46, 8.39, 26.39], [1.35, 2.54, 49.45], [6.03, 3.58, 48.69], [3.77, 7.06, 48.67], [-0.9, 6.03, 49.18], [2.36, 5.87, 47.23], [2.26, 3.35, 47.27], [0.16, 6.74, 47.18], [4.55, 2.52, 47.1], [5.76, 5.85, 45.25], [3.49, 6.74, 45.2], [5.67, 3.43, 45.21], [1.17, 2.6, 45.18], [4.52, 2.6, 43.3], [0.11, 6.74, 43.25], [2.31, 3.43, 43.25], [2.38, 5.85, 43.2], [1.22, 2.53, 41.34], [5.66, 3.43, 41.29], [3.48, 6.74, 41.29], [5.69, 5.92, 41.24], [2.33, 5.92, 39.38], [2.3, 3.42, 39.33], [0.12, 6.74, 39.33], [4.57, 2.53, 39.28], [5.73, 5.85, 37.42], [3.46, 6.74, 37.37], [5.67, 3.43, 37.37], [1.17, 2.6, 37.32], [4.52, 2.6, 35.46], [0.11, 6.74, 35.41], [2.31, 3.43, 35.41], [2.38, 5.85, 35.36], [1.22, 2.53, 33.5], [5.66, 3.43, 33.45], [3.48, 6.74, 33.45], [5.69, 5.92, 33.4], [2.36, 5.92, 31.54], [2.28, 3.4, 31.44], [0.15, 6.77, 31.52], [4.55, 2.48, 31.49], [5.76, 5.73, 29.68], [3.57, 6.84, 29.61], [5.85, 3.26, 29.68], [1.35, 2.7, 29.35], [5.39, 2.63, 27.43], [0.52, 6.67, 28.08], [3.76, 4.06, 26.57], [2.77, 5.98, 27.47], [3.68, 9.17, 49.45], [1.64, 10.21, 48.69], [1.45, 0.43, 48.67], [1.42, 12.67, 49.18], [4.69, 12.51, 47.23], [4.58, 9.99, 47.27], [4.55, 0.1, 47.18], [0.16, 9.15, 47.1], [1.37, 12.49, 45.25], [1.17, 0.1, 45.2], [1.27, 10.07, 45.21], [3.49, 9.24, 45.18], [0.13, 9.23, 43.3], [4.5, 0.11, 43.25], [4.63, 10.06, 43.25], [4.7, 12.49, 43.2], [3.54, 9.17, 41.34], [1.27, 10.06, 41.29], [1.15, 0.11, 41.29], [1.29, 12.55, 41.24], [4.65, 12.55, 39.38], [4.62, 10.06, 39.33], [4.51, 0.11, 39.33], [0.18, 9.17, 39.28], [1.34, 12.49, 37.42], [1.14, 0.11, 37.37], [1.28, 10.06, 37.37], [3.49, 9.23, 37.32], [0.13, 9.23, 35.46], [4.5, 0.11, 35.41], [4.63, 10.06, 35.41], [4.7, 12.49, 35.36], [3.54, 9.17, 33.5], [1.27, 10.06, 33.45], [1.15, 0.11, 33.45], [1.29, 12.55, 33.4], [4.68, 12.54, 31.55], [4.55, 10.05, 31.41], [4.53, 0.07, 31.44], [0.13, 9.18, 31.5], [1.31, 12.48, 29.49], [1.16, 0.29, 29.64], [1.17, 10.08, 29.56], [3.39, 9.28, 29.37], [-0.22, 9.17, 27.86], [2.47, 12.72, 27.28], [4.37, 10.35, 27.41], [-1.84, 12.53, 27.7]], "relaxed_positions_A": [[0.88, 2.78, 6.55], [2.27, 1.51, 6.87], [5.89, 2.56, 7.3], [4.53, 13.19, 7.7], [4.19, 0.12, 7.93], [4.47, 4.5, 8.35], [2.6, 4.98, 8.66], [3.2, 1.68, 8.62], [0.69, 5.54, 9.14], [2.1, 3.19, 9.39], [6.16, 3.36, 9.71], [-0.01, 0.77, 10.06], [4.2, 1.76, 10.36], [5.03, 0.01, 10.86], [1.67, 0.0, 10.82], [4.81, 4.88, 11.38], [2.31, 5.88, 11.63], [2.83, 3.32, 11.88], [0.24, 3.44, 12.22], [1.61, 1.11, 12.51], [-0.26, 1.66, 13.02], [-0.78, 4.98, 13.02], [4.59, 2.21, 13.53], [4.92, 6.51, 13.82], [3.36, 0.0, 14.11], [2.84, 4.08, 14.41], [0.33, 5.08, 14.7], [1.16, 3.32, 15.2], [4.52, 3.32, 15.2], [1.99, 1.56, 15.71], [6.2, 2.55, 16.0], [0.0, 0.0, 16.29], [4.12, 0.12, 16.59], [4.45, 4.43, 16.88], [2.58, 4.98, 17.39], [3.1, 1.66, 17.39], [0.72, 5.52, 17.89], [2.08, 3.2, 18.18], [-0.52, 3.32, 18.48], [0.0, 0.77, 18.77], [4.21, 1.76, 19.06], [5.04, 0.0, 19.57], [0.64, 6.63, 19.57], [4.83, 4.88, 20.08], [2.32, 5.87, 20.37], [2.82, 3.29, 20.61], [0.23, 3.45, 20.95], [1.59, 1.1, 21.25], [6.44, 1.65, 21.7], [-0.77, 5.0, 21.73], [4.55, 2.14, 22.18], [4.92, 6.56, 22.52], [1.27, 13.21, 22.98], [2.81, 4.12, 23.03], [0.35, 5.14, 23.4], [1.17, 3.37, 23.89], [4.51, 3.37, 23.72], [1.99, 1.62, 24.45], [6.16, 2.61, 24.53], [6.66, 0.2, 24.77], [2.09, 13.14, 25.48], [4.34, 4.73, 25.2], [3.37, 1.81, 26.08], [-0.16, 9.42, 6.55], [1.24, 8.14, 6.87], [4.86, 9.2, 7.3], [5.56, 6.56, 7.7], [3.16, 6.75, 7.93], [3.44, 11.14, 8.35], [1.57, 11.62, 8.66], [2.17, 8.32, 8.62], [-0.34, 12.18, 9.14], [1.07, 9.82, 9.39], [5.12, 9.99, 9.71], [-1.04, 7.41, 10.06], [3.17, 8.39, 10.36], [4.0, 6.64, 10.86], [0.64, 6.64, 10.82], [3.78, 11.52, 11.38], [1.27, 12.51, 11.63], [1.79, 9.95, 11.88], [-0.79, 10.07, 12.22], [0.57, 7.74, 12.51], [5.42, 8.29, 13.02], [-1.81, 11.61, 13.02], [3.56, 8.84, 13.53], [3.89, 13.15, 13.82], [2.32, 6.63, 14.11], [1.81, 10.72, 14.41], [-0.7, 11.71, 14.7], [0.13, 9.95, 15.2], [3.48, 9.95, 15.2], [0.96, 8.19, 15.71], [5.16, 9.18, 16.0], [-1.03, 6.63, 16.29], [3.08, 6.75, 16.59], [3.41, 11.06, 16.88], [1.55, 11.61, 17.39], [2.06, 8.29, 17.39], [-0.32, 12.16, 17.89], [1.05, 9.83, 18.18], [-1.55, 9.95, 18.48], [-1.03, 7.4, 18.77], [3.17, 8.39, 19.06], [4.0, 6.63, 19.57], [-0.39, 13.27, 19.57], [3.8, 11.51, 20.08], [1.29, 12.5, 20.37], [1.82, 9.99, 20.68], [-0.76, 10.1, 20.97], [0.57, 7.76, 21.23], [-1.27, 8.34, 21.75], [4.9, 11.61, 21.76], [3.61, 8.95, 22.31], [3.84, 13.14, 22.47], [2.32, 6.65, 22.79], [1.85, 10.68, 23.28], [-0.75, 11.7, 23.48], [0.14, 9.94, 23.95], [3.49, 9.8, 24.11], [1.0, 8.18, 24.28], [5.21, 9.12, 24.77], [-1.03, 6.75, 24.86], [3.26, 7.06, 26.19], [3.24, 10.23, 26.14], [1.47, 8.36, 26.43], [1.36, 2.51, 49.43], [6.04, 3.55, 48.67], [3.78, 7.03, 48.65], [-0.89, 6.01, 49.16], [2.37, 5.84, 47.21], [2.27, 3.33, 47.25], [0.17, 6.71, 47.16], [4.56, 2.49, 47.08], [5.77, 5.83, 45.23], [3.5, 6.71, 45.18], [5.67, 3.4, 45.19], [1.18, 2.58, 45.16], [4.53, 2.57, 43.28], [0.11, 6.72, 43.23], [2.32, 3.4, 43.23], [2.39, 5.82, 43.18], [1.22, 2.51, 41.32], [5.66, 3.4, 41.27], [3.48, 6.72, 41.27], [5.69, 5.89, 41.22], [2.33, 5.89, 39.36], [2.31, 3.4, 39.31], [0.12, 6.72, 39.31], [4.58, 2.51, 39.26], [5.74, 5.82, 37.4], [3.47, 6.72, 37.35], [5.68, 3.4, 37.35], [1.18, 2.57, 37.3], [4.53, 2.57, 35.44], [0.11, 6.72, 35.39], [2.32, 3.4, 35.39], [2.39, 5.82, 35.34], [1.22, 2.51, 33.48], [5.66, 3.4, 33.43], [3.48, 6.72, 33.43], [5.69, 5.89, 33.38], [2.35, 5.9, 31.53], [2.28, 3.38, 31.42], [0.14, 6.74, 31.5], [4.55, 2.46, 31.47], [5.74, 5.7, 29.66], [3.53, 6.82, 29.59], [5.85, 3.22, 29.66], [1.37, 2.71, 29.3], [5.43, 2.58, 27.43], [0.51, 6.69, 28.11], [3.79, 4.01, 26.56], [2.73, 5.9, 27.44], [3.68, 9.15, 49.43], [1.65, 10.18, 48.67], [1.46, 0.4, 48.65], [1.43, 12.64, 49.16], [4.69, 12.48, 47.21], [4.59, 9.96, 47.25], [4.56, 0.07, 47.16], [0.17, 9.13, 47.08], [1.38, 12.46, 45.23], [1.17, 0.08, 45.18], [1.28, 10.04, 45.19], [3.5, 9.21, 45.16], [0.14, 9.21, 43.28], [4.51, 0.08, 43.23], [4.64, 10.04, 43.23], [4.71, 12.46, 43.18], [3.55, 9.14, 41.32], [1.27, 10.03, 41.27], [1.16, 0.08, 41.27], [1.3, 12.52, 41.22], [4.66, 12.53, 39.36], [4.63, 10.03, 39.31], [4.52, 0.08, 39.31], [0.19, 9.14, 39.26], [1.35, 12.46, 37.4], [1.15, 0.08, 37.35], [1.29, 10.03, 37.35], [3.5, 9.21, 37.3], [0.14, 9.21, 35.44], [4.51, 0.08, 35.39], [4.64, 10.04, 35.39], [4.71, 12.46, 35.34], [3.55, 9.14, 33.48], [1.27, 10.03, 33.43], [1.16, 0.08, 33.43], [1.3, 12.52, 33.38], [4.69, 12.54, 31.52], [4.55, 10.05, 31.4], [4.53, 0.07, 31.44], [0.11, 9.15, 31.47], [1.33, 12.49, 29.48], [1.15, 0.3, 29.59], [1.17, 10.08, 29.56], [3.37, 9.26, 29.35], [-0.25, 9.17, 27.87], [2.46, 12.77, 27.26], [4.29, 10.32, 27.39], [-1.78, 12.49, 27.62]], "largest_force_eV_per_A": 0.046}, "notes_on_the_results": {"warnings": ["The slab of SrAu₂O₄ carries a field, by which its levels are put 0.47 eV lower at the interface than in its middle. The values are less sure for that.", "Alone, the slab of SrAu₂O₄ has states deep in its gap, as a face that isn't fully reconstructed does. Its bare levels, the dipole and the work may therefore be far from a real surface's, and so may the line-up where the crystals hardly bond.", "The joined cell has next to no gap in r²SCAN, so the offsets depend on how the states there are filled.", "The joined cell has rearranged, moving an atom of Si in ZnSiAs₂ by 1.9 Å, and another search could end elsewhere."]}, "run_times": ["structure search with the learned potential PET-MAD and D3 (222 atoms): 616 s on 16 vCPUs (Intel Xeon).", "r²SCAN+rVV10 potentials and edges of a bulk crystal in our DFT code, 2 runs (8 to 14 atoms): 7 to 8 s each on 16 vCPUs (AMD EPYC).", "HSE06 band edges of a bulk crystal in our DFT code, 2 runs (8 to 14 atoms): 14 to 18 s each on 16 vCPUs (AMD EPYC, Intel Xeon).", "r²SCAN+rVV10 relaxation of a slab in our DFT code, 3 runs (96 to 222 atoms): 302 to 1,276 s each on 16 vCPUs (AMD EPYC, Intel Xeon).", "r²SCAN+rVV10 single point of a slab in our DFT code, 3 runs (96 to 222 atoms): 74 to 835 s each on 16 vCPUs (Intel Xeon)."]}